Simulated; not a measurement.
{"series": "Thermal ALD on Cu(111) with N2O", "what_changes": "the metal's precursor", "about": "These values are gathered from the members' own records, and the series may have further members that aren't given here. A pair of members is compared in the methods that have both. The methods disagree on it if two put it in opposite orders, each by more than any stated margin, and it's otherwise too close to tell if one is within that margin. Signs are counted likewise. A percentage is null where the mean size is within the margin. Agreement between methods doesn't show that they're right.", "quantities": [{"quantity": "the lowest temperature at which the film grows, limited or not, in K", "methods_and_checks": ["Our own mean-field simulations of thermal ALD on one face of the film, every 25 °C from 50 to 650 °C, with rate constants from plane-wave DFT: rev-vdW-DF2's structures and vibrations, and each functional's single points. Doses are 10 Pa of the precursor for 2 s and 100 Pa of each co-reactant for 10 s. optB88-vdW is close kin to rev-vdW-DF2, and RPBE has no dispersion, which can give a molecule a false barrier to landing. The model has only the film's own surface and buries free carbon only where a quantity says so, so it can miss the decomposition that ends a real window. It assumes that by-products never return, so that an uphill cycle can run, that a dose of Si or B limits itself, and that just one layer of a compound film can react in a cycle, and mixes freely. It also assumes that H and a co-reactant's own species don't crowd the precursor's, though in DFT's layers they do. Many windows rest on that, so a note gives rev-vdW-DF2's value with shared crowding where it differs. Each cycle has its own list of steps, whose choice can change a carbon-bearing precursor's growth hundreds of times, and decide whether there is any. A full layer can jam, since a step's products need their whole size in it, which can give a false lack of growth. Growth can be very sensitive to those sizes: making one residue 7% smaller cut one cycle's a hundredfold, and giving fragments that differ only in H their own sizes, in place of one, moved some onsets by over 200 K, in several functionals alike. Growth counts as the film's where it's near its composition, the precursor doesn't go on depositing with its residues, and no one foreign solid stays favoured, with over one atom a nm² of its foreign elements on the face, through all the doses (in unlimited growth, the precursor's) of the last cycle, or of most of the last ones where they swing. One usually is after some dose, so a real film may be impure. Growth doesn't count as self-limited where a longer dose of the precursor, or of a co-reactant with Al or Zn, was found to raise the deposit steeply, to several layers. All four functionals put every checked deposition from a halide, a carbonyl or RuO4 too far uphill, by about half of its enthalpy's mean size, so a lack of growth, or etching, may be false even where they agree. This model missed our pass mark against published processes (70% of each outcome right, and temperatures within 50 K, better than guessing their median and 75% in order). So did an earlier version, whose cases guided its changes. It ran at its own doses, on flat faces, and is fitted to no case, but wasn't built blind to any. Growth counted, self-limited or not, at any temperature that the paper tried, unless one foreign solid stayed favoured. The figures are rev-vdW-DF2's. Its new cases are too few for a pass. Of 6 processes that grew the metal, it grew it in 3, but all of those are just old cases with one more dose. In 6 that grew an oxide or a nitride, it grew no metal, but nothing else either. For 7 precursors, its temperatures of decomposition were a mean 219 K from the published ones (42% of the absolute temperature; +162 K with its sign), or 120 K (23%; +40 K) if their carbon can become graphite, against 85 K for guessing their median. Many of the published ones are only upper bounds, and one is disputed. On the old cases, which are no test of the changes, it grew the metal in 19 of the 24 that did (RPBE in 4, and rev-vdW-DF2 in 2 if every adsorbate crowds every other), and wrongly in 3 of the 11 that didn't. It was off by 78 K (16%; +58 K) in 18 lowest reported temperatures of growth, against 47 K for guessing, and by 267 K (50%; +255 K) in 8 of decomposition, or 126 K (24%; +37 K) with graphite, against 86 K. Temperatures outside 50 to 650 °C count as those ends, and without graphite 9 of the 15 precursors didn't decompose below 650 °C. Most of the processes that grew the metal burn the ligands of Ru, Rh or Ir, and none confirms the model's growth from a chloride, or of a silicide or an aluminide. The model also missed our pass mark on published processes for Co, Cu, Ni, Pt, W and four nitrides, with no silicide or aluminide among them. They were listed beforehand, but the model was then changed after runs on closely related cycles, and a few weren't calculated. In rev-vdW-DF2 it grew the metal in 13 of 15 that did (7 if every adsorbate crowds every other, and 4 in RPBE), though two of those were only a Cu precursor's own decomposition. The count stayed at 13 until more of nitrogen's steps were added, which made it 14, but that came after these results had been seen, so the gain is no test. It grew the metal in just 2 of 12 more that had been set aside as poorer tests. It grew a conducting nitride in 2 of 10 that did, and only from 450 °C. Of 28 that gave an oxide, another nitride or nothing, it wrongly grew the conductor in 11 (4 with that crowding), and nothing in 14. With O₂ or O₃ as the only co-reactant, all 12 processes of Co, Cu, Ni and W really gave oxides, but it gave the metal in 7. It was off by a mean 122 K (23% of the absolute temperature; +89 K with its sign) in 11 lowest reported temperatures of growth, most of all on the nitrides, against 79 K for guessing their median. In 11 temperatures of decomposition, many only bounds and none on Cu or Ni, it was off by 264 K (51%; +264 K), or 135 K (26%; +84 K) with graphite, against 66 K. Those figures count as 650 °C the 2 that didn't grow below that, and the 7 that didn't decompose (1 with graphite)."], "members": [{"member": "Cu(P(CH3)3)(acac)", "note": "None up to 923 K in rev-vdW-DF2, r²SCAN+rVV10 and RPBE. Perhaps lower in optB88-vdW. With shared crowding, 323 K. The cycles already deposit from 348 K in rev-vdW-DF2 (solid C) and 398 K in r²SCAN+rVV10 (solid C), and only the favouring of that solid keeps this from counting. How much of it would form wasn't calculated. At 225 to 250 °C in r²SCAN+rVV10 the deposit rises in step with the precursor's dose, though the precursor alone deposits almost nothing. That run has only the shared steps, and may crowd the precursor's own O, N or Si differently, so either result may be false. The precursor's carbon has no sink in the model's main runs, so any that stays shuts the face, and limits the growth by assumption. A lack of deposition by the precursor alone, or a window's upper end, is therefore no sign that it's stable. In the other limit, if its carbon can also become graphite with no barrier, which may be too easy, the precursor alone first goes on depositing at 50 °C in rev-vdW-DF2. Only bare C atoms and chains become graphite, so any other fragments can jam the face, and delay that by over 100 K. Growth counts as self-limited at 175 to 200 °C in rev-vdW-DF2; 200 °C in r²SCAN+rVV10, though it's unlimited at a lower temperature. Only thresholds tell the two apart, so it may still rise in step with the dose. Near or below the simulated amounts of O*, DFT's layers rebuild the face or react, so their saturation is unsure, and a real face may go on reacting.", "optB88-vdW": 323.0}, {"member": "Cu(P(CH3)3)Cp", "note": "None up to 923 K in RPBE. The cycles already deposit from 423 K in rev-vdW-DF2 (solid C), 473 K in r²SCAN+rVV10 (solid C) and 423 K in optB88-vdW (solid C), and only the favouring of that solid keeps this from counting. How much of it would form wasn't calculated. At 325 °C rev-vdW-DF2 favours solid C after Cu(P(CH3)3)Cp, by 1.79 eV an atom; and Cu2O after N2O, by 0.05 eV an atom. The model keeps such atoms on top, for another dose to remove, so a real film may be less pure, or that solid. As the precursor lands, a ligand already lets go of much of its hold on the metal, so its binding includes that, and its first barriers aren't those of the whole molecule. Whether a search finds such a form is partly chance, and can make similar precursors' binding differ by over 2 eV. The precursor's carbon has no sink in the model's main runs, so any that stays shuts the face, and limits the growth by assumption. A lack of deposition by the precursor alone, or a window's upper end, is therefore no sign that it's stable. In the other limit, if its carbon can also become graphite with no barrier, which may be too easy, the precursor alone first goes on depositing at 400 °C in rev-vdW-DF2. Only bare C atoms and chains become graphite, so any other fragments can jam the face, and delay that by over 100 K. Near or below the simulated amounts of O*, DFT's layers rebuild the face or react, so their saturation is unsure, and a real face may go on reacting.", "rev-vdW-DF2": 523.0, "r²SCAN+rVV10": 598.0, "optB88-vdW": 523.0}, {"member": "Cu(acac)2", "note": "None up to 923 K in RPBE. The cycles already deposit from 373 K in rev-vdW-DF2 (solid C), 398 K in r²SCAN+rVV10 (solid C) and 348 K in optB88-vdW (solid C), and only the favouring of that solid keeps this from counting. How much of it would form wasn't calculated. At 325 °C rev-vdW-DF2 favours solid C after Cu(acac)2, by 1.37 eV an atom; and Cu2O after N2O, by 0.05 eV an atom. The model keeps such atoms on top, for another dose to remove, so a real film may be less pure, or that solid. At 275 to 325 °C in rev-vdW-DF2; 300 to 350 °C in r²SCAN+rVV10; 325 to 350 °C in optB88-vdW the deposit rises in step with the precursor's dose, though the precursor alone deposits almost nothing. That run has only the shared steps, and may crowd the precursor's own O, N or Si differently, so either result may be false. As the precursor lands, a ligand already lets go of much of its hold on the metal, so its binding includes that, and its first barriers aren't those of the whole molecule. Whether a search finds such a form is partly chance, and can make similar precursors' binding differ by over 2 eV. The precursor's carbon has no sink in the model's main runs, so any that stays shuts the face, and limits the growth by assumption. A lack of deposition by the precursor alone, or a window's upper end, is therefore no sign that it's stable. In the other limit, if its carbon can also become graphite with no barrier, which may be too easy, the precursor alone first goes on depositing at 450 °C in rev-vdW-DF2. Only bare C atoms and chains become graphite, so any other fragments can jam the face, and delay that by over 100 K. Near or below the simulated amounts of O*, DFT's layers rebuild the face or react, so their saturation is unsure, and a real face may go on reacting.", "rev-vdW-DF2": 573.0, "r²SCAN+rVV10": 598.0, "optB88-vdW": 573.0}, {"member": "Cu(dmap)2", "note": "None up to 923 K in RPBE. Perhaps lower in rev-vdW-DF2 and optB88-vdW. With shared crowding, 348 K. The cycles already deposit from 423 K in r²SCAN+rVV10 (solid C), and only the favouring of that solid keeps this from counting. How much of it would form wasn't calculated. Published ALD with this precursor runs at 80 to 175 °C, so any deposition by itself there, and the unlimited growth that follows from it, are probably false. As the precursor lands, a ligand already lets go of much of its hold on the metal, so its binding includes that, and its first barriers aren't those of the whole molecule. Whether a search finds such a form is partly chance, and can make similar precursors' binding differ by over 2 eV. The precursor's carbon has no sink in the model's main runs, so any that stays shuts the face, and limits the growth by assumption. A lack of deposition by the precursor alone, or a window's upper end, is therefore no sign that it's stable. In the other limit, if its carbon can also become graphite with no barrier, which may be too easy, the precursor alone first goes on depositing at 50 °C in rev-vdW-DF2. Only bare C atoms and chains become graphite, so any other fragments can jam the face, and delay that by over 100 K. Near or below the simulated amounts of O*, DFT's layers rebuild the face or react, so their saturation is unsure, and a real face may go on reacting.", "rev-vdW-DF2": 323.0, "r²SCAN+rVV10": 473.0, "optB88-vdW": 323.0}, {"member": "Cu(hfac)(cod)", "note": "None up to 923 K in r²SCAN+rVV10 and RPBE. At 600 °C rev-vdW-DF2 favours solid C after Cu(hfac)(cod), by 1.33 eV an atom; and Cu2O after N2O, by 0.03 eV an atom. The model keeps such atoms on top, for another dose to remove, so a real film may be less pure, or that solid. As the precursor lands, a ligand already lets go of much of its hold on the metal, so its binding includes that, and its first barriers aren't those of the whole molecule. Whether a search finds such a form is partly chance, and can make similar precursors' binding differ by over 2 eV. The precursor's carbon has no sink in the model's main runs, so any that stays shuts the face, and limits the growth by assumption. A lack of deposition by the precursor alone, or a window's upper end, is therefore no sign that it's stable. In the other limit, if its carbon can also become graphite with no barrier, which may be too easy, the precursor alone first goes on depositing at 50 °C in rev-vdW-DF2. Only bare C atoms and chains become graphite, so any other fragments can jam the face, and delay that by over 100 K. Near or below the simulated amounts of O*, DFT's layers rebuild the face or react, so their saturation is unsure, and a real face may go on reacting.", "rev-vdW-DF2": 873.0, "optB88-vdW": 923.0}, {"member": "Cu(hfac)(vtms)", "note": "None up to 923 K in r²SCAN+rVV10 and RPBE. With shared crowding, 873 K. At 625 °C rev-vdW-DF2 favours solid C after Cu(hfac)(vtms), by 1.38 eV an atom. The model keeps such atoms on top, for another dose to remove, so a real film may be less pure, or that solid. The precursor's carbon has no sink in the model's main runs, so any that stays shuts the face, and limits the growth by assumption. A lack of deposition by the precursor alone, or a window's upper end, is therefore no sign that it's stable. In the other limit, if its carbon can also become graphite with no barrier, which may be too easy, the precursor alone still stops up to 650 °C in rev-vdW-DF2. Other residues, or fragments that don't reach bare C, can still shut the face, so that is no sign of stability either. Near or below the simulated amounts of O*, DFT's layers rebuild the face or react, so their saturation is unsure, and a real face may go on reacting.", "rev-vdW-DF2": 898.0, "optB88-vdW": 923.0}, {"member": "Cu(hfac)2", "note": "None up to 923 K in r²SCAN+rVV10, optB88-vdW and RPBE. With shared crowding, 898 K. At 650 °C rev-vdW-DF2 favours solid C after Cu(hfac)2, by 1.23 eV an atom. The model keeps such atoms on top, for another dose to remove, so a real film may be less pure, or that solid. As the precursor lands, a ligand already lets go of much of its hold on the metal, so its binding includes that, and its first barriers aren't those of the whole molecule. Whether a search finds such a form is partly chance, and can make similar precursors' binding differ by over 2 eV. The precursor's carbon has no sink in the model's main runs, so any that stays shuts the face, and limits the growth by assumption. A lack of deposition by the precursor alone, or a window's upper end, is therefore no sign that it's stable. In the other limit, if its carbon can also become graphite with no barrier, which may be too easy, the precursor alone still stops up to 650 °C in rev-vdW-DF2. Other residues, or fragments that don't reach bare C, can still shut the face, so that is no sign of stability either. Near or below the simulated amounts of O*, DFT's layers rebuild the face or react, so their saturation is unsure, and a real face may go on reacting.", "rev-vdW-DF2": 923.0}, {"member": "[Cu(Me-amd)]2", "note": "With shared crowding, 823 K. The cycles already deposit from 398 K in rev-vdW-DF2 (solid C), 423 K in r²SCAN+rVV10 (solid C) and 423 K in optB88-vdW (solid C), and only the favouring of that solid keeps this from counting. How much of it would form wasn't calculated. As the precursor lands, a ligand already lets go of much of its hold on the metal, so its binding includes that, and its first barriers aren't those of the whole molecule. Whether a search finds such a form is partly chance, and can make similar precursors' binding differ by over 2 eV. The precursor's carbon has no sink in the model's main runs, so any that stays shuts the face, and limits the growth by assumption. A lack of deposition by the precursor alone, or a window's upper end, is therefore no sign that it's stable. In the other limit, if its carbon can also become graphite with no barrier, which may be too easy, the precursor alone first goes on depositing at 125 °C in rev-vdW-DF2. Only bare C atoms and chains become graphite, so any other fragments can jam the face, and delay that by over 100 K. Near or below the simulated amounts of N* and O*, DFT's layers rebuild the face or react, so their saturation is unsure, and a real face may go on reacting.", "rev-vdW-DF2": 473.0, "r²SCAN+rVV10": 523.0, "optB88-vdW": 473.0, "RPBE": 698.0}, {"member": "[Cu(iPr-amd)]2", "note": "None up to 923 K in RPBE. With shared crowding, none. The cycles already deposit from 423 K in rev-vdW-DF2 (solid C), 498 K in r²SCAN+rVV10 (solid Cu3N), 398 K in optB88-vdW (solid C) and 923 K in RPBE (solid C), and only the favouring of that solid keeps this from counting. How much of it would form wasn't calculated. As the precursor lands, a ligand already lets go of much of its hold on the metal, so its binding includes that, and its first barriers aren't those of the whole molecule. Whether a search finds such a form is partly chance, and can make similar precursors' binding differ by over 2 eV. The precursor's carbon has no sink in the model's main runs, so any that stays shuts the face, and limits the growth by assumption. A lack of deposition by the precursor alone, or a window's upper end, is therefore no sign that it's stable. In the other limit, if its carbon can also become graphite with no barrier, which may be too easy, the precursor alone first goes on depositing at 50 °C in rev-vdW-DF2. Only bare C atoms and chains become graphite, so any other fragments can jam the face, and delay that by over 100 K. Near or below the simulated amounts of N* and O*, DFT's layers rebuild the face or react, so their saturation is unsure, and a real face may go on reacting.", "rev-vdW-DF2": 473.0, "r²SCAN+rVV10": 523.0, "optB88-vdW": 498.0}], "agreement": {"margin": 25.0, "all methods but RPBE": {"on_each_member's_sign": {"agree": 7, "disagree": 0}, "on_each_pair's_order": {"agree": 17, "disagree": 0, "too_close_to_tell": 4}}, "all methods": {"on_each_member's_sign": {"agree": 7, "disagree": 0}, "on_each_pair's_order": {"agree": 17, "disagree": 0, "too_close_to_tell": 4}}, "rev-vdW-DF2 against optB88-vdW": {"on_each_member's_sign": {"agree": 7, "disagree": 0}, "on_each_pair's_order": {"agree": 18, "disagree": 0, "too_close_to_tell": 3}, "mean_difference": -14.3, "mean_absolute_difference_as_percent_of_the_mean_size": 2.4, "mean_absolute_difference_in_changes_between_members_as_percent_of_their_mean_size": 8.1}, "r²SCAN+rVV10 against optB88-vdW": {"on_each_member's_sign": {"agree": 5, "disagree": 0}, "on_each_pair's_order": {"agree": 7, "disagree": 0, "too_close_to_tell": 3}, "mean_difference": 65.0, "mean_absolute_difference_as_percent_of_the_mean_size": 13.6, "mean_absolute_difference_in_changes_between_members_as_percent_of_their_mean_size": 54.5}}}, {"quantity": "the lowest temperature at which the precursor by itself goes on depositing its metal, or a carbide, nitride, oxide or phosphide of it, in K", "methods_and_checks": ["Our own mean-field simulations of thermal ALD on one face of the film, every 25 °C from 50 to 650 °C, with rate constants from plane-wave DFT: rev-vdW-DF2's structures and vibrations, and each functional's single points. Doses are 10 Pa of the precursor for 2 s and 100 Pa of each co-reactant for 10 s. optB88-vdW is close kin to rev-vdW-DF2, and RPBE has no dispersion, which can give a molecule a false barrier to landing. The model has only the film's own surface and buries free carbon only where a quantity says so, so it can miss the decomposition that ends a real window. It assumes that by-products never return, so that an uphill cycle can run, that a dose of Si or B limits itself, and that just one layer of a compound film can react in a cycle, and mixes freely. It also assumes that H and a co-reactant's own species don't crowd the precursor's, though in DFT's layers they do. Many windows rest on that, so a note gives rev-vdW-DF2's value with shared crowding where it differs. Each cycle has its own list of steps, whose choice can change a carbon-bearing precursor's growth hundreds of times, and decide whether there is any. A full layer can jam, since a step's products need their whole size in it, which can give a false lack of growth. Growth can be very sensitive to those sizes: making one residue 7% smaller cut one cycle's a hundredfold, and giving fragments that differ only in H their own sizes, in place of one, moved some onsets by over 200 K, in several functionals alike. Growth counts as the film's where it's near its composition, the precursor doesn't go on depositing with its residues, and no one foreign solid stays favoured, with over one atom a nm² of its foreign elements on the face, through all the doses (in unlimited growth, the precursor's) of the last cycle, or of most of the last ones where they swing. One usually is after some dose, so a real film may be impure. Growth doesn't count as self-limited where a longer dose of the precursor, or of a co-reactant with Al or Zn, was found to raise the deposit steeply, to several layers. All four functionals put every checked deposition from a halide, a carbonyl or RuO4 too far uphill, by about half of its enthalpy's mean size, so a lack of growth, or etching, may be false even where they agree. This model missed our pass mark against published processes (70% of each outcome right, and temperatures within 50 K, better than guessing their median and 75% in order). So did an earlier version, whose cases guided its changes. It ran at its own doses, on flat faces, and is fitted to no case, but wasn't built blind to any. Growth counted, self-limited or not, at any temperature that the paper tried, unless one foreign solid stayed favoured. The figures are rev-vdW-DF2's. Its new cases are too few for a pass. Of 6 processes that grew the metal, it grew it in 3, but all of those are just old cases with one more dose. In 6 that grew an oxide or a nitride, it grew no metal, but nothing else either. For 7 precursors, its temperatures of decomposition were a mean 219 K from the published ones (42% of the absolute temperature; +162 K with its sign), or 120 K (23%; +40 K) if their carbon can become graphite, against 85 K for guessing their median. Many of the published ones are only upper bounds, and one is disputed. On the old cases, which are no test of the changes, it grew the metal in 19 of the 24 that did (RPBE in 4, and rev-vdW-DF2 in 2 if every adsorbate crowds every other), and wrongly in 3 of the 11 that didn't. It was off by 78 K (16%; +58 K) in 18 lowest reported temperatures of growth, against 47 K for guessing, and by 267 K (50%; +255 K) in 8 of decomposition, or 126 K (24%; +37 K) with graphite, against 86 K. Temperatures outside 50 to 650 °C count as those ends, and without graphite 9 of the 15 precursors didn't decompose below 650 °C. Most of the processes that grew the metal burn the ligands of Ru, Rh or Ir, and none confirms the model's growth from a chloride, or of a silicide or an aluminide. The model also missed our pass mark on published processes for Co, Cu, Ni, Pt, W and four nitrides, with no silicide or aluminide among them. They were listed beforehand, but the model was then changed after runs on closely related cycles, and a few weren't calculated. In rev-vdW-DF2 it grew the metal in 13 of 15 that did (7 if every adsorbate crowds every other, and 4 in RPBE), though two of those were only a Cu precursor's own decomposition. The count stayed at 13 until more of nitrogen's steps were added, which made it 14, but that came after these results had been seen, so the gain is no test. It grew the metal in just 2 of 12 more that had been set aside as poorer tests. It grew a conducting nitride in 2 of 10 that did, and only from 450 °C. Of 28 that gave an oxide, another nitride or nothing, it wrongly grew the conductor in 11 (4 with that crowding), and nothing in 14. With O₂ or O₃ as the only co-reactant, all 12 processes of Co, Cu, Ni and W really gave oxides, but it gave the metal in 7. It was off by a mean 122 K (23% of the absolute temperature; +89 K with its sign) in 11 lowest reported temperatures of growth, most of all on the nitrides, against 79 K for guessing their median. In 11 temperatures of decomposition, many only bounds and none on Cu or Ni, it was off by 264 K (51%; +264 K), or 135 K (26%; +84 K) with graphite, against 66 K. Those figures count as 650 °C the 2 that didn't grow below that, and the 7 that didn't decompose (1 with graphite)."], "members": [{"member": "Cu(P(CH3)3)(acac)", "note": "No temperature can be given in RPBE. Perhaps lower in rev-vdW-DF2, r²SCAN+rVV10 and optB88-vdW. At 225 to 250 °C in r²SCAN+rVV10 the deposit rises in step with the precursor's dose, though the precursor alone deposits almost nothing. That run has only the shared steps, and may crowd the precursor's own O, N or Si differently, so either result may be false. The precursor's carbon has no sink in the model's main runs, so any that stays shuts the face, and limits the growth by assumption. A lack of deposition by the precursor alone, or a window's upper end, is therefore no sign that it's stable. In the other limit, if its carbon can also become graphite with no barrier, which may be too easy, the precursor alone first goes on depositing at 50 °C in rev-vdW-DF2. Only bare C atoms and chains become graphite, so any other fragments can jam the face, and delay that by over 100 K. Near or below the simulated amounts of O*, DFT's layers rebuild the face or react, so their saturation is unsure, and a real face may go on reacting.", "rev-vdW-DF2": 323.0, "r²SCAN+rVV10": 323.0, "optB88-vdW": 323.0}, {"member": "Cu(P(CH3)3)Cp", "note": "No temperature can be given in rev-vdW-DF2, r²SCAN+rVV10, optB88-vdW and RPBE. As the precursor lands, a ligand already lets go of much of its hold on the metal, so its binding includes that, and its first barriers aren't those of the whole molecule. Whether a search finds such a form is partly chance, and can make similar precursors' binding differ by over 2 eV. The precursor's carbon has no sink in the model's main runs, so any that stays shuts the face, and limits the growth by assumption. A lack of deposition by the precursor alone, or a window's upper end, is therefore no sign that it's stable. In the other limit, if its carbon can also become graphite with no barrier, which may be too easy, the precursor alone first goes on depositing at 400 °C in rev-vdW-DF2. Only bare C atoms and chains become graphite, so any other fragments can jam the face, and delay that by over 100 K."}, {"member": "Cu(acac)2", "note": "No temperature can be given in RPBE. With shared crowding, none. At 275 to 325 °C in rev-vdW-DF2; 300 to 350 °C in r²SCAN+rVV10; 325 to 350 °C in optB88-vdW the deposit rises in step with the precursor's dose, though the precursor alone deposits almost nothing. That run has only the shared steps, and may crowd the precursor's own O, N or Si differently, so either result may be false. As the precursor lands, a ligand already lets go of much of its hold on the metal, so its binding includes that, and its first barriers aren't those of the whole molecule. Whether a search finds such a form is partly chance, and can make similar precursors' binding differ by over 2 eV. The precursor's carbon has no sink in the model's main runs, so any that stays shuts the face, and limits the growth by assumption. A lack of deposition by the precursor alone, or a window's upper end, is therefore no sign that it's stable. In the other limit, if its carbon can also become graphite with no barrier, which may be too easy, the precursor alone first goes on depositing at 450 °C in rev-vdW-DF2. Only bare C atoms and chains become graphite, so any other fragments can jam the face, and delay that by over 100 K. Near or below the simulated amounts of O*, DFT's layers rebuild the face or react, so their saturation is unsure, and a real face may go on reacting.", "rev-vdW-DF2": 923.0, "r²SCAN+rVV10": 923.0, "optB88-vdW": 923.0}, {"member": "Cu(dmap)2", "note": "No temperature can be given in RPBE. Perhaps lower in rev-vdW-DF2, r²SCAN+rVV10 and optB88-vdW. Published ALD with this precursor runs at 80 to 175 °C, so any deposition by itself there, and the unlimited growth that follows from it, are probably false. As the precursor lands, a ligand already lets go of much of its hold on the metal, so its binding includes that, and its first barriers aren't those of the whole molecule. Whether a search finds such a form is partly chance, and can make similar precursors' binding differ by over 2 eV. The precursor's carbon has no sink in the model's main runs, so any that stays shuts the face, and limits the growth by assumption. A lack of deposition by the precursor alone, or a window's upper end, is therefore no sign that it's stable. In the other limit, if its carbon can also become graphite with no barrier, which may be too easy, the precursor alone first goes on depositing at 50 °C in rev-vdW-DF2. Only bare C atoms and chains become graphite, so any other fragments can jam the face, and delay that by over 100 K. Near or below the simulated amounts of O*, DFT's layers rebuild the face or react, so their saturation is unsure, and a real face may go on reacting.", "rev-vdW-DF2": 323.0, "r²SCAN+rVV10": 323.0, "optB88-vdW": 323.0}, {"member": "Cu(hfac)(cod)", "note": "No temperature can be given in RPBE. Perhaps lower in rev-vdW-DF2, r²SCAN+rVV10 and optB88-vdW. As the precursor lands, a ligand already lets go of much of its hold on the metal, so its binding includes that, and its first barriers aren't those of the whole molecule. Whether a search finds such a form is partly chance, and can make similar precursors' binding differ by over 2 eV. The precursor's carbon has no sink in the model's main runs, so any that stays shuts the face, and limits the growth by assumption. A lack of deposition by the precursor alone, or a window's upper end, is therefore no sign that it's stable. In the other limit, if its carbon can also become graphite with no barrier, which may be too easy, the precursor alone first goes on depositing at 50 °C in rev-vdW-DF2. Only bare C atoms and chains become graphite, so any other fragments can jam the face, and delay that by over 100 K. Near or below the simulated amounts of O*, DFT's layers rebuild the face or react, so their saturation is unsure, and a real face may go on reacting.", "rev-vdW-DF2": 323.0, "r²SCAN+rVV10": 323.0, "optB88-vdW": 323.0}, {"member": "Cu(hfac)(vtms)", "note": "No temperature can be given in rev-vdW-DF2, r²SCAN+rVV10, optB88-vdW and RPBE. The precursor's carbon has no sink in the model's main runs, so any that stays shuts the face, and limits the growth by assumption. A lack of deposition by the precursor alone, or a window's upper end, is therefore no sign that it's stable. In the other limit, if its carbon can also become graphite with no barrier, which may be too easy, the precursor alone still stops up to 650 °C in rev-vdW-DF2. Other residues, or fragments that don't reach bare C, can still shut the face, so that is no sign of stability either. Near or below the simulated amounts of O*, DFT's layers rebuild the face or react, so their saturation is unsure, and a real face may go on reacting."}, {"member": "Cu(hfac)2", "note": "No temperature can be given in rev-vdW-DF2, r²SCAN+rVV10, optB88-vdW and RPBE. As the precursor lands, a ligand already lets go of much of its hold on the metal, so its binding includes that, and its first barriers aren't those of the whole molecule. Whether a search finds such a form is partly chance, and can make similar precursors' binding differ by over 2 eV. The precursor's carbon has no sink in the model's main runs, so any that stays shuts the face, and limits the growth by assumption. A lack of deposition by the precursor alone, or a window's upper end, is therefore no sign that it's stable. In the other limit, if its carbon can also become graphite with no barrier, which may be too easy, the precursor alone still stops up to 650 °C in rev-vdW-DF2. Other residues, or fragments that don't reach bare C, can still shut the face, so that is no sign of stability either. Near or below the simulated amounts of O*, DFT's layers rebuild the face or react, so their saturation is unsure, and a real face may go on reacting."}, {"member": "[Cu(Me-amd)]2", "note": "As the precursor lands, a ligand already lets go of much of its hold on the metal, so its binding includes that, and its first barriers aren't those of the whole molecule. Whether a search finds such a form is partly chance, and can make similar precursors' binding differ by over 2 eV. The precursor's carbon has no sink in the model's main runs, so any that stays shuts the face, and limits the growth by assumption. A lack of deposition by the precursor alone, or a window's upper end, is therefore no sign that it's stable. In the other limit, if its carbon can also become graphite with no barrier, which may be too easy, the precursor alone first goes on depositing at 125 °C in rev-vdW-DF2. Only bare C atoms and chains become graphite, so any other fragments can jam the face, and delay that by over 100 K. Near or below the simulated amounts of N*, DFT's layers rebuild the face or react, so their saturation is unsure, and a real face may go on reacting.", "rev-vdW-DF2": 398.0, "r²SCAN+rVV10": 348.0, "optB88-vdW": 398.0, "RPBE": 698.0}, {"member": "[Cu(iPr-amd)]2", "note": "No temperature can be given in RPBE. Perhaps lower in rev-vdW-DF2, r²SCAN+rVV10 and optB88-vdW. As the precursor lands, a ligand already lets go of much of its hold on the metal, so its binding includes that, and its first barriers aren't those of the whole molecule. Whether a search finds such a form is partly chance, and can make similar precursors' binding differ by over 2 eV. The precursor's carbon has no sink in the model's main runs, so any that stays shuts the face, and limits the growth by assumption. A lack of deposition by the precursor alone, or a window's upper end, is therefore no sign that it's stable. In the other limit, if its carbon can also become graphite with no barrier, which may be too easy, the precursor alone first goes on depositing at 50 °C in rev-vdW-DF2. Only bare C atoms and chains become graphite, so any other fragments can jam the face, and delay that by over 100 K. Near or below the simulated amounts of N*, DFT's layers rebuild the face or react, so their saturation is unsure, and a real face may go on reacting.", "rev-vdW-DF2": 323.0, "r²SCAN+rVV10": 323.0, "optB88-vdW": 323.0}], "agreement": {"margin": 25.0, "all methods but RPBE": {"on_each_member's_sign": {"agree": 6, "disagree": 0}, "on_each_pair's_order": {"agree": 5, "disagree": 0, "too_close_to_tell": 10}}, "all methods": {"on_each_member's_sign": {"agree": 6, "disagree": 0}, "on_each_pair's_order": {"agree": 5, "disagree": 0, "too_close_to_tell": 10}}, "r²SCAN+rVV10 against rev-vdW-DF2": {"on_each_member's_sign": {"agree": 6, "disagree": 0}, "on_each_pair's_order": {"agree": 5, "disagree": 0, "too_close_to_tell": 10}, "mean_difference": -8.33, "mean_absolute_difference_as_percent_of_the_mean_size": 1.9, "mean_absolute_difference_in_changes_between_members_as_percent_of_their_mean_size": 7.8}, "optB88-vdW against rev-vdW-DF2": {"on_each_member's_sign": {"agree": 6, "disagree": 0}, "on_each_pair's_order": {"agree": 9, "disagree": 0, "too_close_to_tell": 6}, "mean_difference": 0.0, "mean_absolute_difference_as_percent_of_the_mean_size": 0.0, "mean_absolute_difference_in_changes_between_members_as_percent_of_their_mean_size": 0.0}}}, {"quantity": "the lowest temperature at which one dose of the precursor by itself leaves a C atom a nm² in broken ligands, in K", "methods_and_checks": ["Our own mean-field simulations of thermal ALD on one face of the film, every 25 °C from 50 to 650 °C, with rate constants from plane-wave DFT: rev-vdW-DF2's structures and vibrations, and each functional's single points. Doses are 10 Pa of the precursor for 2 s and 100 Pa of each co-reactant for 10 s. optB88-vdW is close kin to rev-vdW-DF2, and RPBE has no dispersion, which can give a molecule a false barrier to landing. The model has only the film's own surface and buries free carbon only where a quantity says so, so it can miss the decomposition that ends a real window. It assumes that by-products never return, so that an uphill cycle can run, that a dose of Si or B limits itself, and that just one layer of a compound film can react in a cycle, and mixes freely. It also assumes that H and a co-reactant's own species don't crowd the precursor's, though in DFT's layers they do. Many windows rest on that, so a note gives rev-vdW-DF2's value with shared crowding where it differs. Each cycle has its own list of steps, whose choice can change a carbon-bearing precursor's growth hundreds of times, and decide whether there is any. A full layer can jam, since a step's products need their whole size in it, which can give a false lack of growth. Growth can be very sensitive to those sizes: making one residue 7% smaller cut one cycle's a hundredfold, and giving fragments that differ only in H their own sizes, in place of one, moved some onsets by over 200 K, in several functionals alike. Growth counts as the film's where it's near its composition, the precursor doesn't go on depositing with its residues, and no one foreign solid stays favoured, with over one atom a nm² of its foreign elements on the face, through all the doses (in unlimited growth, the precursor's) of the last cycle, or of most of the last ones where they swing. One usually is after some dose, so a real film may be impure. Growth doesn't count as self-limited where a longer dose of the precursor, or of a co-reactant with Al or Zn, was found to raise the deposit steeply, to several layers. All four functionals put every checked deposition from a halide, a carbonyl or RuO4 too far uphill, by about half of its enthalpy's mean size, so a lack of growth, or etching, may be false even where they agree. This model missed our pass mark against published processes (70% of each outcome right, and temperatures within 50 K, better than guessing their median and 75% in order). So did an earlier version, whose cases guided its changes. It ran at its own doses, on flat faces, and is fitted to no case, but wasn't built blind to any. Growth counted, self-limited or not, at any temperature that the paper tried, unless one foreign solid stayed favoured. The figures are rev-vdW-DF2's. Its new cases are too few for a pass. Of 6 processes that grew the metal, it grew it in 3, but all of those are just old cases with one more dose. In 6 that grew an oxide or a nitride, it grew no metal, but nothing else either. For 7 precursors, its temperatures of decomposition were a mean 219 K from the published ones (42% of the absolute temperature; +162 K with its sign), or 120 K (23%; +40 K) if their carbon can become graphite, against 85 K for guessing their median. Many of the published ones are only upper bounds, and one is disputed. On the old cases, which are no test of the changes, it grew the metal in 19 of the 24 that did (RPBE in 4, and rev-vdW-DF2 in 2 if every adsorbate crowds every other), and wrongly in 3 of the 11 that didn't. It was off by 78 K (16%; +58 K) in 18 lowest reported temperatures of growth, against 47 K for guessing, and by 267 K (50%; +255 K) in 8 of decomposition, or 126 K (24%; +37 K) with graphite, against 86 K. Temperatures outside 50 to 650 °C count as those ends, and without graphite 9 of the 15 precursors didn't decompose below 650 °C. Most of the processes that grew the metal burn the ligands of Ru, Rh or Ir, and none confirms the model's growth from a chloride, or of a silicide or an aluminide. The model also missed our pass mark on published processes for Co, Cu, Ni, Pt, W and four nitrides, with no silicide or aluminide among them. They were listed beforehand, but the model was then changed after runs on closely related cycles, and a few weren't calculated. In rev-vdW-DF2 it grew the metal in 13 of 15 that did (7 if every adsorbate crowds every other, and 4 in RPBE), though two of those were only a Cu precursor's own decomposition. The count stayed at 13 until more of nitrogen's steps were added, which made it 14, but that came after these results had been seen, so the gain is no test. It grew the metal in just 2 of 12 more that had been set aside as poorer tests. It grew a conducting nitride in 2 of 10 that did, and only from 450 °C. Of 28 that gave an oxide, another nitride or nothing, it wrongly grew the conductor in 11 (4 with that crowding), and nothing in 14. With O₂ or O₃ as the only co-reactant, all 12 processes of Co, Cu, Ni and W really gave oxides, but it gave the metal in 7. It was off by a mean 122 K (23% of the absolute temperature; +89 K with its sign) in 11 lowest reported temperatures of growth, most of all on the nitrides, against 79 K for guessing their median. In 11 temperatures of decomposition, many only bounds and none on Cu or Ni, it was off by 264 K (51%; +264 K), or 135 K (26%; +84 K) with graphite, against 66 K. Those figures count as 650 °C the 2 that didn't grow below that, and the 7 that didn't decompose (1 with graphite)."], "members": [{"member": "Cu(P(CH3)3)(acac)", "note": "None up to 923 K in RPBE. Perhaps lower in r²SCAN+rVV10. At 225 to 250 °C in r²SCAN+rVV10 the deposit rises in step with the precursor's dose, though the precursor alone deposits almost nothing. That run has only the shared steps, and may crowd the precursor's own O, N or Si differently, so either result may be false. The precursor's carbon has no sink in the model's main runs, so any that stays shuts the face, and limits the growth by assumption. A lack of deposition by the precursor alone, or a window's upper end, is therefore no sign that it's stable. In the other limit, if its carbon can also become graphite with no barrier, which may be too easy, the precursor alone first goes on depositing at 50 °C in rev-vdW-DF2. Only bare C atoms and chains become graphite, so any other fragments can jam the face, and delay that by over 100 K. Near or below the simulated amounts of O*, DFT's layers rebuild the face or react, so their saturation is unsure, and a real face may go on reacting.", "rev-vdW-DF2": 398.0, "r²SCAN+rVV10": 323.0, "optB88-vdW": 448.0}, {"member": "Cu(P(CH3)3)Cp", "note": "None up to 923 K in RPBE. With shared crowding, 623 K. As the precursor lands, a ligand already lets go of much of its hold on the metal, so its binding includes that, and its first barriers aren't those of the whole molecule. Whether a search finds such a form is partly chance, and can make similar precursors' binding differ by over 2 eV. The precursor's carbon has no sink in the model's main runs, so any that stays shuts the face, and limits the growth by assumption. A lack of deposition by the precursor alone, or a window's upper end, is therefore no sign that it's stable. In the other limit, if its carbon can also become graphite with no barrier, which may be too easy, the precursor alone first goes on depositing at 400 °C in rev-vdW-DF2. Only bare C atoms and chains become graphite, so any other fragments can jam the face, and delay that by over 100 K.", "rev-vdW-DF2": 598.0, "r²SCAN+rVV10": 598.0, "optB88-vdW": 623.0}, {"member": "Cu(acac)2", "note": "None up to 923 K in RPBE. Perhaps lower in r²SCAN+rVV10. At 275 to 325 °C in rev-vdW-DF2; 300 to 350 °C in r²SCAN+rVV10; 325 to 350 °C in optB88-vdW the deposit rises in step with the precursor's dose, though the precursor alone deposits almost nothing. That run has only the shared steps, and may crowd the precursor's own O, N or Si differently, so either result may be false. As the precursor lands, a ligand already lets go of much of its hold on the metal, so its binding includes that, and its first barriers aren't those of the whole molecule. Whether a search finds such a form is partly chance, and can make similar precursors' binding differ by over 2 eV. The precursor's carbon has no sink in the model's main runs, so any that stays shuts the face, and limits the growth by assumption. A lack of deposition by the precursor alone, or a window's upper end, is therefore no sign that it's stable. In the other limit, if its carbon can also become graphite with no barrier, which may be too easy, the precursor alone first goes on depositing at 450 °C in rev-vdW-DF2. Only bare C atoms and chains become graphite, so any other fragments can jam the face, and delay that by over 100 K. Near or below the simulated amounts of O*, DFT's layers rebuild the face or react, so their saturation is unsure, and a real face may go on reacting.", "rev-vdW-DF2": 398.0, "r²SCAN+rVV10": 323.0, "optB88-vdW": 448.0}, {"member": "Cu(dmap)2", "note": "None up to 923 K in rev-vdW-DF2, optB88-vdW and RPBE. Published ALD with this precursor runs at 80 to 175 °C, so any deposition by itself there, and the unlimited growth that follows from it, are probably false. As the precursor lands, a ligand already lets go of much of its hold on the metal, so its binding includes that, and its first barriers aren't those of the whole molecule. Whether a search finds such a form is partly chance, and can make similar precursors' binding differ by over 2 eV. The precursor's carbon has no sink in the model's main runs, so any that stays shuts the face, and limits the growth by assumption. A lack of deposition by the precursor alone, or a window's upper end, is therefore no sign that it's stable. In the other limit, if its carbon can also become graphite with no barrier, which may be too easy, the precursor alone first goes on depositing at 50 °C in rev-vdW-DF2. Only bare C atoms and chains become graphite, so any other fragments can jam the face, and delay that by over 100 K. Near or below the simulated amounts of O*, DFT's layers rebuild the face or react, so their saturation is unsure, and a real face may go on reacting.", "r²SCAN+rVV10": 698.0}, {"member": "Cu(hfac)(cod)", "note": "None up to 923 K in RPBE. As the precursor lands, a ligand already lets go of much of its hold on the metal, so its binding includes that, and its first barriers aren't those of the whole molecule. Whether a search finds such a form is partly chance, and can make similar precursors' binding differ by over 2 eV. The precursor's carbon has no sink in the model's main runs, so any that stays shuts the face, and limits the growth by assumption. A lack of deposition by the precursor alone, or a window's upper end, is therefore no sign that it's stable. In the other limit, if its carbon can also become graphite with no barrier, which may be too easy, the precursor alone first goes on depositing at 50 °C in rev-vdW-DF2. Only bare C atoms and chains become graphite, so any other fragments can jam the face, and delay that by over 100 K. Near or below the simulated amounts of O*, DFT's layers rebuild the face or react, so their saturation is unsure, and a real face may go on reacting.", "rev-vdW-DF2": 373.0, "r²SCAN+rVV10": 348.0, "optB88-vdW": 398.0}, {"member": "Cu(hfac)(vtms)", "note": "None up to 923 K in RPBE. The precursor's carbon has no sink in the model's main runs, so any that stays shuts the face, and limits the growth by assumption. A lack of deposition by the precursor alone, or a window's upper end, is therefore no sign that it's stable. In the other limit, if its carbon can also become graphite with no barrier, which may be too easy, the precursor alone still stops up to 650 °C in rev-vdW-DF2. Other residues, or fragments that don't reach bare C, can still shut the face, so that is no sign of stability either. Near or below the simulated amounts of O*, DFT's layers rebuild the face or react, so their saturation is unsure, and a real face may go on reacting.", "rev-vdW-DF2": 373.0, "r²SCAN+rVV10": 348.0, "optB88-vdW": 398.0}, {"member": "Cu(hfac)2", "note": "None up to 923 K in RPBE. As the precursor lands, a ligand already lets go of much of its hold on the metal, so its binding includes that, and its first barriers aren't those of the whole molecule. Whether a search finds such a form is partly chance, and can make similar precursors' binding differ by over 2 eV. The precursor's carbon has no sink in the model's main runs, so any that stays shuts the face, and limits the growth by assumption. A lack of deposition by the precursor alone, or a window's upper end, is therefore no sign that it's stable. In the other limit, if its carbon can also become graphite with no barrier, which may be too easy, the precursor alone still stops up to 650 °C in rev-vdW-DF2. Other residues, or fragments that don't reach bare C, can still shut the face, so that is no sign of stability either. Near or below the simulated amounts of O*, DFT's layers rebuild the face or react, so their saturation is unsure, and a real face may go on reacting.", "rev-vdW-DF2": 373.0, "r²SCAN+rVV10": 373.0, "optB88-vdW": 398.0}, {"member": "[Cu(Me-amd)]2", "note": "None up to 923 K in RPBE. As the precursor lands, a ligand already lets go of much of its hold on the metal, so its binding includes that, and its first barriers aren't those of the whole molecule. Whether a search finds such a form is partly chance, and can make similar precursors' binding differ by over 2 eV. The precursor's carbon has no sink in the model's main runs, so any that stays shuts the face, and limits the growth by assumption. A lack of deposition by the precursor alone, or a window's upper end, is therefore no sign that it's stable. In the other limit, if its carbon can also become graphite with no barrier, which may be too easy, the precursor alone first goes on depositing at 125 °C in rev-vdW-DF2. Only bare C atoms and chains become graphite, so any other fragments can jam the face, and delay that by over 100 K. Near or below the simulated amounts of N*, DFT's layers rebuild the face or react, so their saturation is unsure, and a real face may go on reacting.", "rev-vdW-DF2": 398.0, "r²SCAN+rVV10": 423.0, "optB88-vdW": 698.0}, {"member": "[Cu(iPr-amd)]2", "note": "Perhaps lower in rev-vdW-DF2 and r²SCAN+rVV10. As the precursor lands, a ligand already lets go of much of its hold on the metal, so its binding includes that, and its first barriers aren't those of the whole molecule. Whether a search finds such a form is partly chance, and can make similar precursors' binding differ by over 2 eV. The precursor's carbon has no sink in the model's main runs, so any that stays shuts the face, and limits the growth by assumption. A lack of deposition by the precursor alone, or a window's upper end, is therefore no sign that it's stable. In the other limit, if its carbon can also become graphite with no barrier, which may be too easy, the precursor alone first goes on depositing at 50 °C in rev-vdW-DF2. Only bare C atoms and chains become graphite, so any other fragments can jam the face, and delay that by over 100 K. Near or below the simulated amounts of N*, DFT's layers rebuild the face or react, so their saturation is unsure, and a real face may go on reacting.", "rev-vdW-DF2": 323.0, "r²SCAN+rVV10": 323.0, "optB88-vdW": 348.0, "RPBE": 723.0}], "agreement": {"margin": 25.0, "all methods but RPBE": {"on_each_member's_sign": {"agree": 8, "disagree": 0}, "on_each_pair's_order": {"agree": 8, "disagree": 3, "too_close_to_tell": 17}}, "all methods": {"on_each_member's_sign": {"agree": 8, "disagree": 0}, "on_each_pair's_order": {"agree": 8, "disagree": 3, "too_close_to_tell": 17}}, "rev-vdW-DF2 against r²SCAN+rVV10": {"on_each_member's_sign": {"agree": 8, "disagree": 0}, "on_each_pair's_order": {"agree": 9, "disagree": 0, "too_close_to_tell": 19}, "mean_difference": 21.9, "mean_absolute_difference_as_percent_of_the_mean_size": 7.4, "mean_absolute_difference_in_changes_between_members_as_percent_of_their_mean_size": 45.6}, "optB88-vdW against r²SCAN+rVV10": {"on_each_member's_sign": {"agree": 8, "disagree": 0}, "on_each_pair's_order": {"agree": 13, "disagree": 3, "too_close_to_tell": 12}, "mean_difference": 87.5, "mean_absolute_difference_as_percent_of_the_mean_size": 22.9, "mean_absolute_difference_in_changes_between_members_as_percent_of_their_mean_size": 99.0}}}, {"quantity": "the lowest temperature at which the precursor by itself goes on depositing if its carbon can also become graphite with no barrier, in K", "methods_and_checks": ["Our own mean-field simulations of thermal ALD on one face of the film, every 25 °C from 50 to 650 °C, with rate constants from plane-wave DFT: rev-vdW-DF2's structures and vibrations, and each functional's single points. Doses are 10 Pa of the precursor for 2 s and 100 Pa of each co-reactant for 10 s. optB88-vdW is close kin to rev-vdW-DF2, and RPBE has no dispersion, which can give a molecule a false barrier to landing. The model has only the film's own surface and buries free carbon only where a quantity says so, so it can miss the decomposition that ends a real window. It assumes that by-products never return, so that an uphill cycle can run, that a dose of Si or B limits itself, and that just one layer of a compound film can react in a cycle, and mixes freely. It also assumes that H and a co-reactant's own species don't crowd the precursor's, though in DFT's layers they do. Many windows rest on that, so a note gives rev-vdW-DF2's value with shared crowding where it differs. Each cycle has its own list of steps, whose choice can change a carbon-bearing precursor's growth hundreds of times, and decide whether there is any. A full layer can jam, since a step's products need their whole size in it, which can give a false lack of growth. Growth can be very sensitive to those sizes: making one residue 7% smaller cut one cycle's a hundredfold, and giving fragments that differ only in H their own sizes, in place of one, moved some onsets by over 200 K, in several functionals alike. Growth counts as the film's where it's near its composition, the precursor doesn't go on depositing with its residues, and no one foreign solid stays favoured, with over one atom a nm² of its foreign elements on the face, through all the doses (in unlimited growth, the precursor's) of the last cycle, or of most of the last ones where they swing. One usually is after some dose, so a real film may be impure. Growth doesn't count as self-limited where a longer dose of the precursor, or of a co-reactant with Al or Zn, was found to raise the deposit steeply, to several layers. All four functionals put every checked deposition from a halide, a carbonyl or RuO4 too far uphill, by about half of its enthalpy's mean size, so a lack of growth, or etching, may be false even where they agree. This model missed our pass mark against published processes (70% of each outcome right, and temperatures within 50 K, better than guessing their median and 75% in order). So did an earlier version, whose cases guided its changes. It ran at its own doses, on flat faces, and is fitted to no case, but wasn't built blind to any. Growth counted, self-limited or not, at any temperature that the paper tried, unless one foreign solid stayed favoured. The figures are rev-vdW-DF2's. Its new cases are too few for a pass. Of 6 processes that grew the metal, it grew it in 3, but all of those are just old cases with one more dose. In 6 that grew an oxide or a nitride, it grew no metal, but nothing else either. For 7 precursors, its temperatures of decomposition were a mean 219 K from the published ones (42% of the absolute temperature; +162 K with its sign), or 120 K (23%; +40 K) if their carbon can become graphite, against 85 K for guessing their median. Many of the published ones are only upper bounds, and one is disputed. On the old cases, which are no test of the changes, it grew the metal in 19 of the 24 that did (RPBE in 4, and rev-vdW-DF2 in 2 if every adsorbate crowds every other), and wrongly in 3 of the 11 that didn't. It was off by 78 K (16%; +58 K) in 18 lowest reported temperatures of growth, against 47 K for guessing, and by 267 K (50%; +255 K) in 8 of decomposition, or 126 K (24%; +37 K) with graphite, against 86 K. Temperatures outside 50 to 650 °C count as those ends, and without graphite 9 of the 15 precursors didn't decompose below 650 °C. Most of the processes that grew the metal burn the ligands of Ru, Rh or Ir, and none confirms the model's growth from a chloride, or of a silicide or an aluminide. The model also missed our pass mark on published processes for Co, Cu, Ni, Pt, W and four nitrides, with no silicide or aluminide among them. They were listed beforehand, but the model was then changed after runs on closely related cycles, and a few weren't calculated. In rev-vdW-DF2 it grew the metal in 13 of 15 that did (7 if every adsorbate crowds every other, and 4 in RPBE), though two of those were only a Cu precursor's own decomposition. The count stayed at 13 until more of nitrogen's steps were added, which made it 14, but that came after these results had been seen, so the gain is no test. It grew the metal in just 2 of 12 more that had been set aside as poorer tests. It grew a conducting nitride in 2 of 10 that did, and only from 450 °C. Of 28 that gave an oxide, another nitride or nothing, it wrongly grew the conductor in 11 (4 with that crowding), and nothing in 14. With O₂ or O₃ as the only co-reactant, all 12 processes of Co, Cu, Ni and W really gave oxides, but it gave the metal in 7. It was off by a mean 122 K (23% of the absolute temperature; +89 K with its sign) in 11 lowest reported temperatures of growth, most of all on the nitrides, against 79 K for guessing their median. In 11 temperatures of decomposition, many only bounds and none on Cu or Ni, it was off by 264 K (51%; +264 K), or 135 K (26%; +84 K) with graphite, against 66 K. Those figures count as 650 °C the 2 that didn't grow below that, and the 7 that didn't decompose (1 with graphite)."], "members": [{"member": "Cu(P(CH3)3)(acac)", "note": "No temperature can be given in RPBE. Perhaps lower in rev-vdW-DF2, r²SCAN+rVV10 and optB88-vdW. At 225 to 250 °C in r²SCAN+rVV10 the deposit rises in step with the precursor's dose, though the precursor alone deposits almost nothing. That run has only the shared steps, and may crowd the precursor's own O, N or Si differently, so either result may be false. The precursor's carbon has no sink in the model's main runs, so any that stays shuts the face, and limits the growth by assumption. A lack of deposition by the precursor alone, or a window's upper end, is therefore no sign that it's stable. In the other limit, if its carbon can also become graphite with no barrier, which may be too easy, the precursor alone first goes on depositing at 50 °C in rev-vdW-DF2. Only bare C atoms and chains become graphite, so any other fragments can jam the face, and delay that by over 100 K. Near or below the simulated amounts of O*, DFT's layers rebuild the face or react, so their saturation is unsure, and a real face may go on reacting.", "rev-vdW-DF2": 323.0, "r²SCAN+rVV10": 323.0, "optB88-vdW": 323.0}, {"member": "Cu(P(CH3)3)Cp", "note": "No temperature can be given in RPBE. With shared crowding, 698 K. As the precursor lands, a ligand already lets go of much of its hold on the metal, so its binding includes that, and its first barriers aren't those of the whole molecule. Whether a search finds such a form is partly chance, and can make similar precursors' binding differ by over 2 eV. The precursor's carbon has no sink in the model's main runs, so any that stays shuts the face, and limits the growth by assumption. A lack of deposition by the precursor alone, or a window's upper end, is therefore no sign that it's stable. In the other limit, if its carbon can also become graphite with no barrier, which may be too easy, the precursor alone first goes on depositing at 400 °C in rev-vdW-DF2. Only bare C atoms and chains become graphite, so any other fragments can jam the face, and delay that by over 100 K.", "rev-vdW-DF2": 673.0, "r²SCAN+rVV10": 673.0, "optB88-vdW": 673.0}, {"member": "Cu(acac)2", "note": "No temperature can be given in RPBE. With shared crowding, 748 K. At 275 to 325 °C in rev-vdW-DF2; 300 to 350 °C in r²SCAN+rVV10; 325 to 350 °C in optB88-vdW the deposit rises in step with the precursor's dose, though the precursor alone deposits almost nothing. That run has only the shared steps, and may crowd the precursor's own O, N or Si differently, so either result may be false. As the precursor lands, a ligand already lets go of much of its hold on the metal, so its binding includes that, and its first barriers aren't those of the whole molecule. Whether a search finds such a form is partly chance, and can make similar precursors' binding differ by over 2 eV. The precursor's carbon has no sink in the model's main runs, so any that stays shuts the face, and limits the growth by assumption. A lack of deposition by the precursor alone, or a window's upper end, is therefore no sign that it's stable. In the other limit, if its carbon can also become graphite with no barrier, which may be too easy, the precursor alone first goes on depositing at 450 °C in rev-vdW-DF2. Only bare C atoms and chains become graphite, so any other fragments can jam the face, and delay that by over 100 K. Near or below the simulated amounts of O*, DFT's layers rebuild the face or react, so their saturation is unsure, and a real face may go on reacting.", "rev-vdW-DF2": 723.0, "r²SCAN+rVV10": 723.0, "optB88-vdW": 723.0}, {"member": "Cu(dmap)2", "note": "No temperature can be given in RPBE. Perhaps lower in rev-vdW-DF2, r²SCAN+rVV10 and optB88-vdW. Published ALD with this precursor runs at 80 to 175 °C, so any deposition by itself there, and the unlimited growth that follows from it, are probably false. As the precursor lands, a ligand already lets go of much of its hold on the metal, so its binding includes that, and its first barriers aren't those of the whole molecule. Whether a search finds such a form is partly chance, and can make similar precursors' binding differ by over 2 eV. The precursor's carbon has no sink in the model's main runs, so any that stays shuts the face, and limits the growth by assumption. A lack of deposition by the precursor alone, or a window's upper end, is therefore no sign that it's stable. In the other limit, if its carbon can also become graphite with no barrier, which may be too easy, the precursor alone first goes on depositing at 50 °C in rev-vdW-DF2. Only bare C atoms and chains become graphite, so any other fragments can jam the face, and delay that by over 100 K. Near or below the simulated amounts of O*, DFT's layers rebuild the face or react, so their saturation is unsure, and a real face may go on reacting.", "rev-vdW-DF2": 323.0, "r²SCAN+rVV10": 323.0, "optB88-vdW": 323.0}, {"member": "Cu(hfac)(cod)", "note": "No temperature can be given in RPBE. Perhaps lower in rev-vdW-DF2, r²SCAN+rVV10 and optB88-vdW. As the precursor lands, a ligand already lets go of much of its hold on the metal, so its binding includes that, and its first barriers aren't those of the whole molecule. Whether a search finds such a form is partly chance, and can make similar precursors' binding differ by over 2 eV. The precursor's carbon has no sink in the model's main runs, so any that stays shuts the face, and limits the growth by assumption. A lack of deposition by the precursor alone, or a window's upper end, is therefore no sign that it's stable. In the other limit, if its carbon can also become graphite with no barrier, which may be too easy, the precursor alone first goes on depositing at 50 °C in rev-vdW-DF2. Only bare C atoms and chains become graphite, so any other fragments can jam the face, and delay that by over 100 K. Near or below the simulated amounts of O*, DFT's layers rebuild the face or react, so their saturation is unsure, and a real face may go on reacting.", "rev-vdW-DF2": 323.0, "r²SCAN+rVV10": 323.0, "optB88-vdW": 323.0}, {"member": "Cu(hfac)(vtms)", "note": "No temperature can be given in rev-vdW-DF2, r²SCAN+rVV10, optB88-vdW and RPBE. The precursor's carbon has no sink in the model's main runs, so any that stays shuts the face, and limits the growth by assumption. A lack of deposition by the precursor alone, or a window's upper end, is therefore no sign that it's stable. In the other limit, if its carbon can also become graphite with no barrier, which may be too easy, the precursor alone still stops up to 650 °C in rev-vdW-DF2. Other residues, or fragments that don't reach bare C, can still shut the face, so that is no sign of stability either. Near or below the simulated amounts of O*, DFT's layers rebuild the face or react, so their saturation is unsure, and a real face may go on reacting."}, {"member": "Cu(hfac)2", "note": "No temperature can be given in rev-vdW-DF2, r²SCAN+rVV10, optB88-vdW and RPBE. As the precursor lands, a ligand already lets go of much of its hold on the metal, so its binding includes that, and its first barriers aren't those of the whole molecule. Whether a search finds such a form is partly chance, and can make similar precursors' binding differ by over 2 eV. The precursor's carbon has no sink in the model's main runs, so any that stays shuts the face, and limits the growth by assumption. A lack of deposition by the precursor alone, or a window's upper end, is therefore no sign that it's stable. In the other limit, if its carbon can also become graphite with no barrier, which may be too easy, the precursor alone still stops up to 650 °C in rev-vdW-DF2. Other residues, or fragments that don't reach bare C, can still shut the face, so that is no sign of stability either. Near or below the simulated amounts of O*, DFT's layers rebuild the face or react, so their saturation is unsure, and a real face may go on reacting."}, {"member": "[Cu(Me-amd)]2", "note": "As the precursor lands, a ligand already lets go of much of its hold on the metal, so its binding includes that, and its first barriers aren't those of the whole molecule. Whether a search finds such a form is partly chance, and can make similar precursors' binding differ by over 2 eV. The precursor's carbon has no sink in the model's main runs, so any that stays shuts the face, and limits the growth by assumption. A lack of deposition by the precursor alone, or a window's upper end, is therefore no sign that it's stable. In the other limit, if its carbon can also become graphite with no barrier, which may be too easy, the precursor alone first goes on depositing at 125 °C in rev-vdW-DF2. Only bare C atoms and chains become graphite, so any other fragments can jam the face, and delay that by over 100 K. Near or below the simulated amounts of N*, DFT's layers rebuild the face or react, so their saturation is unsure, and a real face may go on reacting.", "rev-vdW-DF2": 398.0, "r²SCAN+rVV10": 348.0, "optB88-vdW": 398.0, "RPBE": 698.0}, {"member": "[Cu(iPr-amd)]2", "note": "No temperature can be given in RPBE. Perhaps lower in rev-vdW-DF2, r²SCAN+rVV10 and optB88-vdW. As the precursor lands, a ligand already lets go of much of its hold on the metal, so its binding includes that, and its first barriers aren't those of the whole molecule. Whether a search finds such a form is partly chance, and can make similar precursors' binding differ by over 2 eV. The precursor's carbon has no sink in the model's main runs, so any that stays shuts the face, and limits the growth by assumption. A lack of deposition by the precursor alone, or a window's upper end, is therefore no sign that it's stable. In the other limit, if its carbon can also become graphite with no barrier, which may be too easy, the precursor alone first goes on depositing at 50 °C in rev-vdW-DF2. Only bare C atoms and chains become graphite, so any other fragments can jam the face, and delay that by over 100 K. Near or below the simulated amounts of N*, DFT's layers rebuild the face or react, so their saturation is unsure, and a real face may go on reacting.", "rev-vdW-DF2": 323.0, "r²SCAN+rVV10": 323.0, "optB88-vdW": 323.0}], "agreement": {"margin": 25.0, "all methods but RPBE": {"on_each_member's_sign": {"agree": 7, "disagree": 0}, "on_each_pair's_order": {"agree": 11, "disagree": 0, "too_close_to_tell": 10}}, "all methods": {"on_each_member's_sign": {"agree": 7, "disagree": 0}, "on_each_pair's_order": {"agree": 11, "disagree": 0, "too_close_to_tell": 10}}, "r²SCAN+rVV10 against rev-vdW-DF2": {"on_each_member's_sign": {"agree": 7, "disagree": 0}, "on_each_pair's_order": {"agree": 11, "disagree": 0, "too_close_to_tell": 10}, "mean_difference": -7.14, "mean_absolute_difference_as_percent_of_the_mean_size": 1.6, "mean_absolute_difference_in_changes_between_members_as_percent_of_their_mean_size": 7.6}, "optB88-vdW against rev-vdW-DF2": {"on_each_member's_sign": {"agree": 7, "disagree": 0}, "on_each_pair's_order": {"agree": 15, "disagree": 0, "too_close_to_tell": 6}, "mean_difference": 0.0, "mean_absolute_difference_as_percent_of_the_mean_size": 0.0, "mean_absolute_difference_in_changes_between_members_as_percent_of_their_mean_size": 0.0}}}, {"quantity": "the width of the film's window of self-limited growth up to 400 °C, in K (25 for each temperature in it)", "methods_and_checks": ["Our own mean-field simulations of thermal ALD on one face of the film, every 25 °C from 50 to 650 °C, with rate constants from plane-wave DFT: rev-vdW-DF2's structures and vibrations, and each functional's single points. Doses are 10 Pa of the precursor for 2 s and 100 Pa of each co-reactant for 10 s. optB88-vdW is close kin to rev-vdW-DF2, and RPBE has no dispersion, which can give a molecule a false barrier to landing. The model has only the film's own surface and buries free carbon only where a quantity says so, so it can miss the decomposition that ends a real window. It assumes that by-products never return, so that an uphill cycle can run, that a dose of Si or B limits itself, and that just one layer of a compound film can react in a cycle, and mixes freely. It also assumes that H and a co-reactant's own species don't crowd the precursor's, though in DFT's layers they do. Many windows rest on that, so a note gives rev-vdW-DF2's value with shared crowding where it differs. Each cycle has its own list of steps, whose choice can change a carbon-bearing precursor's growth hundreds of times, and decide whether there is any. A full layer can jam, since a step's products need their whole size in it, which can give a false lack of growth. Growth can be very sensitive to those sizes: making one residue 7% smaller cut one cycle's a hundredfold, and giving fragments that differ only in H their own sizes, in place of one, moved some onsets by over 200 K, in several functionals alike. Growth counts as the film's where it's near its composition, the precursor doesn't go on depositing with its residues, and no one foreign solid stays favoured, with over one atom a nm² of its foreign elements on the face, through all the doses (in unlimited growth, the precursor's) of the last cycle, or of most of the last ones where they swing. One usually is after some dose, so a real film may be impure. Growth doesn't count as self-limited where a longer dose of the precursor, or of a co-reactant with Al or Zn, was found to raise the deposit steeply, to several layers. All four functionals put every checked deposition from a halide, a carbonyl or RuO4 too far uphill, by about half of its enthalpy's mean size, so a lack of growth, or etching, may be false even where they agree. This model missed our pass mark against published processes (70% of each outcome right, and temperatures within 50 K, better than guessing their median and 75% in order). So did an earlier version, whose cases guided its changes. It ran at its own doses, on flat faces, and is fitted to no case, but wasn't built blind to any. Growth counted, self-limited or not, at any temperature that the paper tried, unless one foreign solid stayed favoured. The figures are rev-vdW-DF2's. Its new cases are too few for a pass. Of 6 processes that grew the metal, it grew it in 3, but all of those are just old cases with one more dose. In 6 that grew an oxide or a nitride, it grew no metal, but nothing else either. For 7 precursors, its temperatures of decomposition were a mean 219 K from the published ones (42% of the absolute temperature; +162 K with its sign), or 120 K (23%; +40 K) if their carbon can become graphite, against 85 K for guessing their median. Many of the published ones are only upper bounds, and one is disputed. On the old cases, which are no test of the changes, it grew the metal in 19 of the 24 that did (RPBE in 4, and rev-vdW-DF2 in 2 if every adsorbate crowds every other), and wrongly in 3 of the 11 that didn't. It was off by 78 K (16%; +58 K) in 18 lowest reported temperatures of growth, against 47 K for guessing, and by 267 K (50%; +255 K) in 8 of decomposition, or 126 K (24%; +37 K) with graphite, against 86 K. Temperatures outside 50 to 650 °C count as those ends, and without graphite 9 of the 15 precursors didn't decompose below 650 °C. Most of the processes that grew the metal burn the ligands of Ru, Rh or Ir, and none confirms the model's growth from a chloride, or of a silicide or an aluminide. The model also missed our pass mark on published processes for Co, Cu, Ni, Pt, W and four nitrides, with no silicide or aluminide among them. They were listed beforehand, but the model was then changed after runs on closely related cycles, and a few weren't calculated. In rev-vdW-DF2 it grew the metal in 13 of 15 that did (7 if every adsorbate crowds every other, and 4 in RPBE), though two of those were only a Cu precursor's own decomposition. The count stayed at 13 until more of nitrogen's steps were added, which made it 14, but that came after these results had been seen, so the gain is no test. It grew the metal in just 2 of 12 more that had been set aside as poorer tests. It grew a conducting nitride in 2 of 10 that did, and only from 450 °C. Of 28 that gave an oxide, another nitride or nothing, it wrongly grew the conductor in 11 (4 with that crowding), and nothing in 14. With O₂ or O₃ as the only co-reactant, all 12 processes of Co, Cu, Ni and W really gave oxides, but it gave the metal in 7. It was off by a mean 122 K (23% of the absolute temperature; +89 K with its sign) in 11 lowest reported temperatures of growth, most of all on the nitrides, against 79 K for guessing their median. In 11 temperatures of decomposition, many only bounds and none on Cu or Ni, it was off by 264 K (51%; +264 K), or 135 K (26%; +84 K) with graphite, against 66 K. Those figures count as 650 °C the 2 that didn't grow below that, and the 7 that didn't decompose (1 with graphite)."], "members": [{"member": "Cu(P(CH3)3)(acac)", "note": "At 225 to 250 °C in r²SCAN+rVV10 the deposit rises in step with the precursor's dose, though the precursor alone deposits almost nothing. That run has only the shared steps, and may crowd the precursor's own O, N or Si differently, so either result may be false. The precursor's carbon has no sink in the model's main runs, so any that stays shuts the face, and limits the growth by assumption. A lack of deposition by the precursor alone, or a window's upper end, is therefore no sign that it's stable. In the other limit, if its carbon can also become graphite with no barrier, which may be too easy, the precursor alone first goes on depositing at 50 °C in rev-vdW-DF2. Only bare C atoms and chains become graphite, so any other fragments can jam the face, and delay that by over 100 K. Growth counts as self-limited at 175 to 200 °C in rev-vdW-DF2; 200 °C in r²SCAN+rVV10, though it's unlimited at a lower temperature. Only thresholds tell the two apart, so it may still rise in step with the dose. Near or below the simulated amounts of O*, DFT's layers rebuild the face or react, so their saturation is unsure, and a real face may go on reacting.", "rev-vdW-DF2": 0.0, "r²SCAN+rVV10": 0.0, "optB88-vdW": 0.0, "RPBE": 0.0}, {"member": "Cu(P(CH3)3)Cp", "note": "With shared crowding, 150 K. At 325 °C rev-vdW-DF2 favours solid C after Cu(P(CH3)3)Cp, by 1.79 eV an atom; and Cu2O after N2O, by 0.05 eV an atom. The model keeps such atoms on top, for another dose to remove, so a real film may be less pure, or that solid. As the precursor lands, a ligand already lets go of much of its hold on the metal, so its binding includes that, and its first barriers aren't those of the whole molecule. Whether a search finds such a form is partly chance, and can make similar precursors' binding differ by over 2 eV. The precursor's carbon has no sink in the model's main runs, so any that stays shuts the face, and limits the growth by assumption. A lack of deposition by the precursor alone, or a window's upper end, is therefore no sign that it's stable. In the other limit, if its carbon can also become graphite with no barrier, which may be too easy, the precursor alone first goes on depositing at 400 °C in rev-vdW-DF2. Only bare C atoms and chains become graphite, so any other fragments can jam the face, and delay that by over 100 K. Near or below the simulated amounts of O*, DFT's layers rebuild the face or react, so their saturation is unsure, and a real face may go on reacting.", "rev-vdW-DF2": 175.0, "r²SCAN+rVV10": 100.0, "optB88-vdW": 175.0, "RPBE": 0.0}, {"member": "Cu(acac)2", "note": "With shared crowding, 25 K. At 275 to 325 °C in rev-vdW-DF2; 300 to 350 °C in r²SCAN+rVV10; 325 to 350 °C in optB88-vdW the deposit rises in step with the precursor's dose, though the precursor alone deposits almost nothing. That run has only the shared steps, and may crowd the precursor's own O, N or Si differently, so either result may be false. As the precursor lands, a ligand already lets go of much of its hold on the metal, so its binding includes that, and its first barriers aren't those of the whole molecule. Whether a search finds such a form is partly chance, and can make similar precursors' binding differ by over 2 eV. The precursor's carbon has no sink in the model's main runs, so any that stays shuts the face, and limits the growth by assumption. A lack of deposition by the precursor alone, or a window's upper end, is therefore no sign that it's stable. In the other limit, if its carbon can also become graphite with no barrier, which may be too easy, the precursor alone first goes on depositing at 450 °C in rev-vdW-DF2. Only bare C atoms and chains become graphite, so any other fragments can jam the face, and delay that by over 100 K. Near or below the simulated amounts of O*, DFT's layers rebuild the face or react, so their saturation is unsure, and a real face may go on reacting.", "rev-vdW-DF2": 0.0, "r²SCAN+rVV10": 0.0, "optB88-vdW": 25.0, "RPBE": 0.0}, {"member": "Cu(dmap)2", "note": "Published ALD with this precursor runs at 80 to 175 °C, so any deposition by itself there, and the unlimited growth that follows from it, are probably false. As the precursor lands, a ligand already lets go of much of its hold on the metal, so its binding includes that, and its first barriers aren't those of the whole molecule. Whether a search finds such a form is partly chance, and can make similar precursors' binding differ by over 2 eV. The precursor's carbon has no sink in the model's main runs, so any that stays shuts the face, and limits the growth by assumption. A lack of deposition by the precursor alone, or a window's upper end, is therefore no sign that it's stable. In the other limit, if its carbon can also become graphite with no barrier, which may be too easy, the precursor alone first goes on depositing at 50 °C in rev-vdW-DF2. Only bare C atoms and chains become graphite, so any other fragments can jam the face, and delay that by over 100 K. Near or below the simulated amounts of O*, DFT's layers rebuild the face or react, so their saturation is unsure, and a real face may go on reacting.", "rev-vdW-DF2": 0.0, "r²SCAN+rVV10": 0.0, "optB88-vdW": 0.0, "RPBE": 0.0}, {"member": "Cu(hfac)(cod)", "note": "As the precursor lands, a ligand already lets go of much of its hold on the metal, so its binding includes that, and its first barriers aren't those of the whole molecule. Whether a search finds such a form is partly chance, and can make similar precursors' binding differ by over 2 eV. The precursor's carbon has no sink in the model's main runs, so any that stays shuts the face, and limits the growth by assumption. A lack of deposition by the precursor alone, or a window's upper end, is therefore no sign that it's stable. In the other limit, if its carbon can also become graphite with no barrier, which may be too easy, the precursor alone first goes on depositing at 50 °C in rev-vdW-DF2. Only bare C atoms and chains become graphite, so any other fragments can jam the face, and delay that by over 100 K. Near or below the simulated amounts of O*, DFT's layers rebuild the face or react, so their saturation is unsure, and a real face may go on reacting.", "rev-vdW-DF2": 0.0, "r²SCAN+rVV10": 0.0, "optB88-vdW": 0.0, "RPBE": 0.0}, {"member": "Cu(hfac)(vtms)", "note": "The precursor's carbon has no sink in the model's main runs, so any that stays shuts the face, and limits the growth by assumption. A lack of deposition by the precursor alone, or a window's upper end, is therefore no sign that it's stable. In the other limit, if its carbon can also become graphite with no barrier, which may be too easy, the precursor alone still stops up to 650 °C in rev-vdW-DF2. Other residues, or fragments that don't reach bare C, can still shut the face, so that is no sign of stability either. Near or below the simulated amounts of O*, DFT's layers rebuild the face or react, so their saturation is unsure, and a real face may go on reacting.", "rev-vdW-DF2": 0.0, "r²SCAN+rVV10": 0.0, "optB88-vdW": 0.0, "RPBE": 0.0}, {"member": "Cu(hfac)2", "note": "As the precursor lands, a ligand already lets go of much of its hold on the metal, so its binding includes that, and its first barriers aren't those of the whole molecule. Whether a search finds such a form is partly chance, and can make similar precursors' binding differ by over 2 eV. The precursor's carbon has no sink in the model's main runs, so any that stays shuts the face, and limits the growth by assumption. A lack of deposition by the precursor alone, or a window's upper end, is therefore no sign that it's stable. In the other limit, if its carbon can also become graphite with no barrier, which may be too easy, the precursor alone still stops up to 650 °C in rev-vdW-DF2. Other residues, or fragments that don't reach bare C, can still shut the face, so that is no sign of stability either. Near or below the simulated amounts of O*, DFT's layers rebuild the face or react, so their saturation is unsure, and a real face may go on reacting.", "rev-vdW-DF2": 0.0, "r²SCAN+rVV10": 0.0, "optB88-vdW": 0.0, "RPBE": 0.0}, {"member": "[Cu(Me-amd)]2", "note": "As the precursor lands, a ligand already lets go of much of its hold on the metal, so its binding includes that, and its first barriers aren't those of the whole molecule. Whether a search finds such a form is partly chance, and can make similar precursors' binding differ by over 2 eV. The precursor's carbon has no sink in the model's main runs, so any that stays shuts the face, and limits the growth by assumption. A lack of deposition by the precursor alone, or a window's upper end, is therefore no sign that it's stable. In the other limit, if its carbon can also become graphite with no barrier, which may be too easy, the precursor alone first goes on depositing at 125 °C in rev-vdW-DF2. Only bare C atoms and chains become graphite, so any other fragments can jam the face, and delay that by over 100 K. Near or below the simulated amounts of N* and O*, DFT's layers rebuild the face or react, so their saturation is unsure, and a real face may go on reacting.", "rev-vdW-DF2": 0.0, "r²SCAN+rVV10": 0.0, "optB88-vdW": 0.0, "RPBE": 0.0}, {"member": "[Cu(iPr-amd)]2", "note": "As the precursor lands, a ligand already lets go of much of its hold on the metal, so its binding includes that, and its first barriers aren't those of the whole molecule. Whether a search finds such a form is partly chance, and can make similar precursors' binding differ by over 2 eV. The precursor's carbon has no sink in the model's main runs, so any that stays shuts the face, and limits the growth by assumption. A lack of deposition by the precursor alone, or a window's upper end, is therefore no sign that it's stable. In the other limit, if its carbon can also become graphite with no barrier, which may be too easy, the precursor alone first goes on depositing at 50 °C in rev-vdW-DF2. Only bare C atoms and chains become graphite, so any other fragments can jam the face, and delay that by over 100 K. Near or below the simulated amounts of N* and O*, DFT's layers rebuild the face or react, so their saturation is unsure, and a real face may go on reacting.", "rev-vdW-DF2": 0.0, "r²SCAN+rVV10": 0.0, "optB88-vdW": 0.0, "RPBE": 0.0}], "agreement": {"margin": 25.0, "all methods but RPBE": {"on_each_member's_sign": {"agree": 1, "disagree": 0, "too_close_to_tell": 8}, "on_each_pair's_order": {"agree": 8, "disagree": 0, "too_close_to_tell": 28}}, "all methods": {"on_each_member's_sign": {"agree": 0, "disagree": 0, "too_close_to_tell": 9}, "on_each_pair's_order": {"agree": 0, "disagree": 0, "too_close_to_tell": 36}}, "r²SCAN+rVV10 against rev-vdW-DF2": {"on_each_member's_sign": {"agree": 1, "disagree": 0, "too_close_to_tell": 8}, "on_each_pair's_order": {"agree": 8, "disagree": 0, "too_close_to_tell": 28}, "mean_difference": -8.33, "mean_absolute_difference_as_percent_of_the_mean_size": null, "mean_absolute_difference_in_changes_between_members_as_percent_of_their_mean_size": 42.9}, "optB88-vdW against rev-vdW-DF2": {"on_each_member's_sign": {"agree": 1, "disagree": 0, "too_close_to_tell": 8}, "on_each_pair's_order": {"agree": 8, "disagree": 0, "too_close_to_tell": 28}, "mean_difference": 2.78, "mean_absolute_difference_as_percent_of_the_mean_size": null, "mean_absolute_difference_in_changes_between_members_as_percent_of_their_mean_size": 14.3}, "RPBE against rev-vdW-DF2": {"on_each_member's_sign": {"agree": 0, "disagree": 0, "too_close_to_tell": 9}, "on_each_pair's_order": {"agree": 0, "disagree": 0, "too_close_to_tell": 36}, "mean_difference": -19.4, "mean_absolute_difference_as_percent_of_the_mean_size": null, "mean_absolute_difference_in_changes_between_members_as_percent_of_their_mean_size": 100.0}}}]}